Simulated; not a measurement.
{"formula": "Ac(NO3)(OH)2", "space_group": "P2_1", "property": "effective masses", "method": {"name": "r²SCAN+rVV10 without spin–orbit coupling or phonons, as the bare bands' conductivity masses, averaged over each edge's carriers at 300 K", "program": "The DFT code and BoltzTraP2 26.3.1"}, "notes": ["The layers lie in the ab plane.", "By the lengths of its bonds it only just counts as layered, so the mass within its layers needn't be that of separate sheets.", "A carrier's mass is the harmonic mean over directions.", "The distance to the next band is the least at one k-point, among the states within 0.1 eV of the edge.", "Spin–orbit coupling on its heavy atoms can change the masses markedly.", "Values are capped at 50 mₑ. A heavier mass is only rough, and the interpolation's noise can make it far too light.", "Coordinates of k are in the reciprocal axes of the conventional cell.", "The remaining notes are on the crystal's structure and ground state.", "The gap in r²SCAN+rVV10 is typically 20 to 30% too narrow, by our tests."], "caution": "Some of these results are doubtful; see the notes after them.", "structure": {"cell": {"a": 6.366, "b": 4.165, "c": 7.88, "beta": 104.79}, "sites": [["Ac", "2a", 0.2094, 0, 0.3836], ["N", "2a", 0.2698, 0.411, 0.0426], ["H", "2a", 0.149, -0.002, 0.7658], ["H", "2a", 0.3488, 0.4828, 0.6819], ["O", "2a", 0.0493, 0.9997, 0.6502], ["O", "2a", 0.1586, 0.1585, 0.0304], ["O", "2a", 0.2936, 0.5502, 0.9109], ["O", "2a", 0.3562, 0.5186, 0.1947], ["O", "2a", 0.3803, 0.4956, 0.5683]], "relaxed_in": "r²SCAN+rVV10", "starting_structure": "a guess, made by putting other elements into another crystal's structure, and relaxing or resizing it with learned potentials"}, "values": {"electron_mass_mₑ": 7.2, "electron_masses_by_direction_mₑ": {"along b": 2.9, "at 4° from c": 14, "at 4° from the normal to the bc plane": "over 50"}, "electron_mass_within_layers_mₑ": 5.7, "electron_density_of_states_mass_mₑ": 16, "effective_density_of_conduction_states_at_300_K_per_cm3": 1.6e+21, "conduction_bottom_at": "zone-boundary point k = (0, 0.5, 0)", "distance_to_the_next_conduction_band_eV": 0.0, "hole_mass_mₑ": 3.5, "hole_masses_by_direction_mₑ": {"along a": 2.3, "along b": 2.4, "normal to the ab plane": "over 50"}, "hole_mass_within_layers_mₑ": 2.3, "hole_density_of_states_mass_mₑ": 9.9, "effective_density_of_valence_states_at_300_K_per_cm3": 7.8e+20, "valence_top_at": "near k = (0.5, 0.32, −0.02)", "distance_to_the_next_valence_band_eV": 0.03}, "ground_state": {"method": "r²SCAN+rVV10", "program": "dft", "energy_above_hull_meV_per_atom": 0, "magnetic_order": "none"}, "notes_on_the_results": {"notes": ["Electrons, whose edge lies at the zone-boundary point k = (0, 0.5, 0): 2.93 mₑ along b, 14.4 at 4° from c and 120 at 4° from the normal to the bc plane, with a harmonic mean of 7.16. Within the layers the mass runs from 2.93 mₑ along b to 92 along a, with a harmonic mean of 5.69, or 5.54 with the heavier counted as 50. Their density-of-states mass, with all bands and valleys, is 16.0 mₑ. Two bands meet at the edge, to within 5 meV.", "Holes, whose edge lies at a point near k = (0.5, 0.32, −0.02): 2.31 mₑ along a, 2.37 along b and 74 normal to the ab plane, with a harmonic mean of 3.45. Within the layers the mass runs from 2.31 mₑ along a to 2.37 along b, with a harmonic mean of 2.34. Their density-of-states mass, with all bands and valleys, is 9.93 mₑ. At the edge's own wavevector, the next band lies 0.24 eV lower. Among the states within 0.1 eV of the edge, that vertical distance falls to about 0.03 eV.", "HSE06 puts the valence top near k = (0.5, 0.3, −0.5), so the holes' masses may differ from these."], "on_the_method": {"known_error": "We have no test on bands as narrow as its electrons' and holes', whose masses depend strongly on the functional, and whose real carriers often hop as small polarons."}}, "run_times": {"this_property": ["r²SCAN+rVV10 single point with band energies, 5 runs (18 atoms, 50 k-points): from 27 s (bands at 84 k-points) to 44 s (bands at 320 k-points) on 16 vCPUs, summing to 2.8 min.", "r²SCAN+rVV10 single point with band energies (18 atoms, 50 k-points, bands at 2 k-points): 59 s on 4 vCPUs (Intel Xeon).", "BoltzTraP2, band interpolation and Boltzmann transport (18 atoms, 6 bands, 595 irreducible k-points): 12 s on 4 vCPUs (AMD EPYC).", "Together these used 49 vCPU-minutes."]}}